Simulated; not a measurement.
{"material": "P4/nmm CuMnAs(100) on I-42d CuPN₂(110)", "family": "metals on semiconductors and insulators", "design": {"substrate": "CuPN2", "film": "CuMnAs", "fit": 1}, "method": "One abrupt interface between two stoichiometric slabs in vacuum, at 0 K, with the film strained to the substrate. Indices are on the axes of each space group's standard setting. Each crystal was relaxed beforehand in r²SCAN+rVV10 in VASP. The learned potential PET-MAD ranked its faces and endings, and with D3 chose the arrangement, and but for magnetic metals and some other magnets set the film's thinning and inner displacements and each slab's far face, which DFT holds as they are. r²SCAN+rVV10 in our DFT code (PAW, 480 eV, dipole correction) relaxed up to 6 Å on each side of the interface, and the same atoms of each slab alone, for up to three pairs of endings. The values are those of the pair with the highest work of separation less the cost of its two cuts, which is the potential's less what the bare slabs gain in DFT. Band edges are those of the unstrained bulk crystals in HSE06, plus any spin–orbit shift from r²SCAN in VASP, lined up by the atoms' potentials in each slab's middle, and followed to the interface along any field there.", "check_against_measurements": {"summary": "The barriers were compared with published measurements on 249 pairs, whatever face was measured and with a pair's two barriers related by its measured gap, and were 0.45 eV off for electrons and 0.53 for holes (root mean square), with the largest misses on wide gaps. Their differences between two substrates under one metal beat predicting none, though for electrons only narrowly without the gaps of over 5 eV, but those between two metals on one substrate didn't: they were 0.44 eV off against 0.38, though 70% of those measured at 0.2 eV or more had the right sign. The works were compared with those of 62 pairs, mostly from liquid drops on ceramics or glass and then raised by 28% (the median by which the solid metals' calculated surface energies exceed their liquids' measured surface tensions), and were 0.76 J/m² too high on average, most of all on nitrides, SiC and diamond, and their differences were worse than predicting none (1.04 against 0.54 J/m²). The dipole is unchecked. Where two metals' barriers were calculated to differ by 0.65 eV or more, the measured difference was typically a third of that, so a ranking of metals is the calculation's, and may not hold in real contacts. The 25 electron barriers that were calculated at 0.6 eV or less, with 1.5 eV or more for holes, were 0.5 eV too low on average. About a fifth of the library was added after this comparison: most of its magnets, ordered alloys and semimetals, every crystal of over 24 atoms, and those with Pr, Nd or a noble gas. Eleven electron barriers with those metals, seven of them Cr's, were then 0.77 eV off, or 0.43 without Cr on BN, which was 2.2 eV too low. Three more were stopped unfinished.", "properties": {"electron barrier": {"bar": "missed, with an error in a change of substrate of 0.63 eV, against a bar of 0.40 and 1.31 for predicting no change", "least_change_taken_as_resolved": "0.65 eV"}, "hole barrier": {"bar": "missed, with an error in a change of substrate of 0.80 eV, against a bar of 0.40 and 1.71 for predicting no change", "least_change_taken_as_resolved": "0.8 eV"}}, "failed": {"a barrier's change between two metals on one substrate": "an error of 0.44 eV, against a bar of 0.40 and 0.38 for predicting no change", "work of separation": "an error in a change of 1.04 J/m², against a bar of 0.45 and 0.54 for predicting no change"}}, "known_limit": "Against measurements of liquid metals on crystals with a gap, this method's works of separation did worse than predicting no change. They are those of ideal, clean faces, and can be many times the measured ones, above all on diamond, SiC and nitrides. Our DFT code often warns that a k-mesh, which is shifted off Γ, lacks the crystal's symmetry. For 107 bulk crystals with that warning, the HSE06 gaps were within 0.1 eV of VASP's. Its effect on the slabs is untested.", "warnings": ["r²SCAN often makes a magnetic metal's moments too large, as it may CuMnAs's.", "Nothing tests how far the two crystals would react in time, or whether this interface could be grown. Other faces, endings or oxygen contents can give very different values."], "substrate": {"formula": "CuPN2", "space_group": "I-42d", "lattice_lengths_A": [4.45, 4.45, 7.667], "face": "(110)", "cells_in_the_ending": 1, "outer_planes_before_relaxing": "CuPN, N at 0.5 Å, CuPN at 1.8 Å, N at 2.1 Å", "on_the_relaxed_bare_face": "each element's outermost atom lies at a depth of 0.0 Å for N, 0.2 Å for Cu and 0.9 Å for P", "hse06_gap_eV": 3.29, "r2scan_rvv10_gap_without_spin_orbit_coupling_eV": 2.12, "spin_orbit_coupling_included": true, "bare_ionisation_energy_eV": 6.49, "bare_electron_affinity_eV": 3.21}, "film": {"formula": "CuMnAs", "space_group": "P4/nmm", "lattice_lengths_A": [3.777, 3.777, 6.269], "face": "(100)", "cells_in_the_ending": 1, "outer_planes_before_relaxing": "CuMnAs, CuMnAs at 1.9 Å", "on_the_relaxed_bare_face": "each element's outermost atom lies at a depth of 0.0 Å for As, 0.3 Å for Cu and 0.4 Å for Mn", "space_group_note": "The group is that without the spins. The cell was relaxed in a magnetic order of lower symmetry.", "note": "The lattice lengths are the unstrained crystal's, and the bare levels the strained film's.", "bare_work_function_eV": 4.2}, "fit": "2 cells of CuMnAs(100) on 2 of CuPN₂(110), with [001] along [1-10], in 48.3 Å² and 138 atoms; the film is strained by +1.5% and +0.4% in the plane and −1.0% along its normal", "values": {"electron_barrier_eV": 2.11, "hole_barrier_eV": 1.18, "work_of_separation_J_per_m2": 1.9, "shortest_distance_across_A": 1.95, "interface_dipole_eV": -1.11}, "standard_errors": {}, "definitions": {"electron_barrier_eV": "The substrate's conduction edge less the Fermi level.", "hole_barrier_eV": "The Fermi level less the substrate's valence edge.", "work_of_separation_J_per_m2": "The energy to part the interface into two relaxed slabs, with the film still strained.", "shortest_distance_across_A": "The shortest distance between an atom of the substrate and one of the film.", "interface_dipole_eV": "How far joining raises the film's levels against the substrate's, from where a common vacuum level puts them."}, "search": ["the learned potential PET-MAD, with D3's dispersion, relaxed 32 placings, and has a work of separation of 2.33 J/m² for this one", "CuPN₂ ends, before relaxing and in one cell of its face, in CuPN, N at 0.5 Å, CuPN at 1.8 Å, N at 2.1 Å", "CuMnAs ends, before relaxing and in one cell of its face, in CuMnAs, CuMnAs at 1.9 Å", "the potential has no spin, and was given Ti in place of Mn", "in the search, magnetic CuMnAs kept its bulk's structure throughout"], "other_endings": [], "bonding": "shortest distance across 1.95 Å (Mn–N, the film's atom first); contacts within 1.17 times their covalent radii and 0.7 Å of both atoms' shortest: Mn–N 4.1 per nm² at 1.95–2.23 Å, As–N 2.1 per nm² at 1.97 Å, Cu–P 2.1 per nm² at 2.25 Å, Cu–Cu 2.1 per nm² at 2.48 Å, Mn–P 2.1 per nm² at 2.53 Å, As–Cu 2.1 per nm² at 2.64 Å, Mn–Cu 2.1 per nm² at 2.70 Å", "magnetism": ["bulk CuMnAs is antiferromagnetic, with 4.0 µB on Mn, which came lowest from 8 collinear starts in VASP's r²SCAN before it was relaxed, by 18 meV for each magnetic atom; longer and non-collinear orders weren't tried, and the real crystal's may differ", "in our DFT code's spheres, which differ from VASP's, its magnetic atoms nearest the interface have 3.4 to 3.9 µB on Mn, against 4.1 µB on Mn at the bare face; inside the slab they have 4.0 µB on Mn", "CuMnAs's cells are counted as magnetic ones, and its slab's moments needn't cancel", "with spins started as in the bulk, the joined cell has −10.6 µB, and its parts −10.2"], "moments_of_the_structures_atoms_bohr_magnetons": [0.0, 0.0, -0.0, 0.0, 0.0, 0.0, -0.0, 0.0, 0.0, 0.0, -0.0, 0.0, 0.0, 0.0, -0.0, 0.0, 0.0, 0.0, -0.0, 0.0, 0.0, 0.0, -0.0, 0.0, 0.0, 0.0, -0.0, 0.0, 0.0, 0.0, -0.0, -0.0, 0.0, 0.01, 0.0, -0.0, -0.0, 0.01, -0.0, 0.0, -0.0, -0.02, -0.0, 0.0, -0.02, -0.1, -0.01, -0.04, 0.0, 0.0, -0.0, 0.0, 0.0, 0.0, -0.0, 0.0, 0.0, 0.0, -0.0, 0.0, 0.0, 0.0, 0.0, 0.0, 0.0, 0.0, 0.0, 0.0, 0.0, 0.0, -0.0, 0.0, 0.0, 0.0, -0.0, 0.0, 0.0, 0.0, -0.0, 0.0, 0.0, 0.0, -0.0, -0.0, 0.0, 0.03, -0.0, 0.0, -0.01, -0.03, -0.0, 0.01, -0.03, -0.13, -0.01, -0.0, -4.16, -0.02, -0.04, 3.9, -0.01, -0.02, -3.95, -0.0, -0.01, 3.95, -0.01, -0.01, -3.96, 0.0, -0.02, 3.87, -0.01, 0.0, -3.43, -0.03, -0.09, -4.15, -0.02, -0.04, 3.9, -0.01, -0.02, -3.95, -0.0, -0.0, 3.95, -0.01, -0.01, -3.93, 0.0, 0.01, 3.75, 0.0, 0.0, -3.92, -0.03, -0.0], "structure": {"cell_A": [[3.993, 4.864, 0.0], [-5.926, 4.864, 0.0], [0.0, 0.0, 44.8]], "symbols": "N Cu P N N Cu P N N Cu P N N Cu P N N Cu P N N Cu P N N Cu P N N Cu P N N Cu P N N Cu P N N Cu P N N Cu P N N Cu P N N Cu P N N Cu P N N Cu P N N Cu P N N Cu P N N Cu P N N Cu P N N Cu P N N Cu P N N Cu P N N Cu P N Mn Cu As Mn Cu As Mn Cu As Mn Cu As Mn Cu As Mn Cu As Mn Cu As Mn Cu As Mn Cu As Mn Cu As Mn Cu As Mn Cu As Mn Cu As Mn Cu As", "substrate_atoms": 96, "positions_from_the_learned_potential_A": [[1.18, 3.25, 6.87], [-0.23, 2.08, 7.16], [1.59, 4.46, 7.72], [-1.91, 5.21, 7.64], [-4.38, 5.37, 8.67], [2.03, 2.5, 8.67], [-0.98, 4.86, 8.94], [-2.03, 8.1, 9.21], [-1.56, 5.68, 10.26], [1.51, 4.85, 10.48], [-0.48, 2.44, 10.5], [1.1, 2.83, 10.73], [-2.35, 7.71, 11.82], [-0.97, 4.86, 12.05], [-3.93, 7.3, 12.05], [-4.02, 5.68, 12.32], [1.42, 3.25, 13.36], [-0.48, 2.43, 13.63], [1.51, 4.86, 13.63], [-1.88, 5.27, 13.89], [-4.36, 5.27, 14.94], [-3.93, 7.3, 15.2], [-0.97, 4.86, 15.2], [-2.02, 8.11, 15.47], [-1.54, 5.68, 16.51], [1.51, 4.86, 16.77], [-0.48, 2.43, 16.77], [1.09, 2.83, 17.04], [-2.36, 7.7, 18.08], [-0.97, 4.86, 18.35], [-3.93, 7.3, 18.35], [-4.02, 5.68, 18.61], [1.42, 3.25, 19.66], [-0.48, 2.45, 19.92], [1.52, 4.87, 19.92], [-1.86, 5.26, 20.17], [-4.35, 5.29, 21.24], [1.98, 2.45, 21.51], [-0.95, 4.84, 21.48], [-2.02, 8.1, 21.65], [-1.52, 5.66, 22.78], [1.52, 4.92, 23.3], [-0.47, 2.42, 23.07], [1.07, 2.9, 23.3], [-2.39, 7.73, 24.19], [-5.69, 4.69, 24.69], [2.0, 2.46, 24.65], [-4.04, 5.71, 24.84], [-3.78, 3.25, 6.87], [-1.2, 6.94, 7.16], [-3.37, 4.46, 7.72], [3.05, 5.21, 7.64], [0.58, 5.37, 8.67], [-2.93, 2.5, 8.67], [3.98, 4.86, 8.94], [-1.06, 3.24, 9.21], [-0.59, 0.81, 10.26], [-3.45, 4.85, 10.48], [-1.45, 7.3, 10.5], [0.13, 7.69, 10.73], [-1.39, 2.84, 11.82], [-1.93, 9.73, 12.05], [-2.96, 2.43, 12.05], [0.94, 5.68, 12.32], [-3.54, 3.25, 13.36], [-1.45, 7.3, 13.63], [-3.45, 4.86, 13.63], [3.08, 5.27, 13.89], [0.6, 5.27, 14.94], [-2.96, 2.43, 15.2], [-5.93, 4.86, 15.2], [-1.06, 3.25, 15.47], [-0.57, 0.81, 16.51], [-3.45, 4.86, 16.77], [-1.45, 7.3, 16.77], [0.12, 7.7, 17.04], [-1.39, 2.83, 18.08], [-5.93, 4.86, 18.35], [-2.96, 2.43, 18.35], [0.94, 5.68, 18.61], [-3.54, 3.25, 19.66], [-1.44, 7.29, 19.87], [-3.44, 4.87, 19.93], [3.09, 5.3, 20.17], [0.62, 5.25, 21.24], [1.03, 7.27, 21.48], [0.0, 0.01, 21.48], [-1.08, 3.22, 21.76], [-0.58, 0.78, 22.82], [-3.41, 4.89, 23.15], [-1.45, 7.3, 22.98], [0.12, 7.76, 23.22], [-1.35, 2.83, 24.43], [-0.79, 4.72, 24.58], [-3.05, 2.67, 24.7], [0.73, 5.86, 24.93], [-3.88, 5.26, 37.93], [1.92, 3.26, 37.93], [-1.47, 8.2, 37.93], [3.28, 4.92, 36.06], [-2.52, 6.91, 36.06], [0.87, 1.98, 36.06], [-3.88, 5.26, 34.19], [1.92, 3.26, 34.19], [-1.47, 8.2, 34.19], [3.28, 4.92, 32.33], [-2.52, 6.91, 32.33], [0.87, 1.98, 32.33], [-3.88, 5.26, 30.46], [1.92, 3.26, 30.46], [-1.47, 8.2, 30.46], [3.28, 4.92, 28.59], [-2.52, 6.91, 28.59], [0.87, 1.98, 28.59], [-3.88, 5.26, 26.72], [1.92, 3.26, 26.72], [-1.47, 8.2, 26.72], [-0.92, 2.83, 37.93], [-1.04, 5.7, 37.93], [1.49, 5.76, 37.93], [0.31, 7.35, 36.06], [0.44, 4.48, 36.06], [-2.1, 4.41, 36.06], [-0.92, 2.83, 34.19], [-1.04, 5.7, 34.19], [1.49, 5.76, 34.19], [0.31, 7.35, 32.33], [0.44, 4.48, 32.33], [-2.1, 4.41, 32.33], [-0.92, 2.83, 30.46], [-1.04, 5.7, 30.46], [1.49, 5.76, 30.46], [0.31, 7.35, 28.59], [0.44, 4.48, 28.59], [-2.1, 4.41, 28.59], [-0.92, 2.83, 26.72], [-1.04, 5.7, 26.72], [1.49, 5.76, 26.72]], "relaxed_positions_A": [[1.18, 3.25, 6.87], [-0.23, 2.08, 7.16], [1.59, 4.46, 7.72], [-1.91, 5.21, 7.64], [-4.38, 5.37, 8.67], [2.03, 2.5, 8.67], [-0.98, 4.86, 8.94], [-2.03, 8.1, 9.21], [-1.56, 5.68, 10.26], [1.51, 4.85, 10.48], [-0.48, 2.44, 10.5], [1.1, 2.83, 10.73], [-2.35, 7.71, 11.82], [-0.97, 4.86, 12.05], [-3.93, 7.3, 12.05], [-4.02, 5.68, 12.32], [1.42, 3.25, 13.36], [-0.48, 2.43, 13.63], [1.51, 4.86, 13.63], [-1.88, 5.27, 13.89], [-4.36, 5.27, 14.94], [-3.93, 7.3, 15.2], [-0.97, 4.86, 15.2], [-2.02, 8.11, 15.47], [-1.54, 5.68, 16.51], [1.51, 4.86, 16.77], [-0.48, 2.43, 16.77], [1.09, 2.83, 17.04], [-2.36, 7.7, 18.08], [-0.97, 4.86, 18.35], [-3.93, 7.3, 18.35], [-4.02, 5.68, 18.61], [1.42, 3.25, 19.66], [-0.48, 2.45, 19.93], [1.51, 4.87, 19.93], [-1.87, 5.27, 20.18], [-4.36, 5.29, 21.24], [1.95, 2.44, 21.55], [-0.96, 4.87, 21.49], [-2.04, 8.12, 21.69], [-1.53, 5.68, 22.8], [1.54, 4.95, 23.39], [-0.46, 2.45, 23.08], [1.08, 2.94, 23.35], [-2.38, 7.74, 24.27], [-5.68, 4.66, 24.74], [2.0, 2.47, 24.74], [-4.08, 5.72, 24.87], [-3.78, 3.25, 6.87], [-1.2, 6.94, 7.16], [-3.37, 4.46, 7.72], [3.05, 5.21, 7.64], [0.58, 5.37, 8.67], [-2.93, 2.5, 8.67], [3.98, 4.86, 8.94], [-1.06, 3.24, 9.21], [-0.59, 0.81, 10.26], [-3.45, 4.85, 10.48], [-1.45, 7.3, 10.5], [0.13, 7.69, 10.73], [-1.39, 2.84, 11.82], [-1.93, 9.73, 12.05], [-2.96, 2.43, 12.05], [0.94, 5.68, 12.32], [-3.54, 3.25, 13.36], [-1.45, 7.3, 13.63], [-3.45, 4.86, 13.63], [3.08, 5.27, 13.89], [0.6, 5.27, 14.94], [-2.96, 2.43, 15.2], [-5.93, 4.86, 15.2], [-1.06, 3.25, 15.47], [-0.57, 0.81, 16.51], [-3.45, 4.86, 16.77], [-1.45, 7.3, 16.77], [0.12, 7.7, 17.04], [-1.39, 2.83, 18.08], [-5.93, 4.86, 18.35], [-2.96, 2.43, 18.35], [0.94, 5.68, 18.61], [-3.54, 3.25, 19.66], [-1.44, 7.3, 19.9], [-3.45, 4.87, 19.93], [3.08, 5.29, 20.18], [0.61, 5.26, 21.24], [1.03, 7.27, 21.49], [-0.02, 0.02, 21.49], [-1.08, 3.25, 21.77], [-0.59, 0.82, 22.83], [-3.46, 4.97, 23.13], [-1.47, 7.31, 23.01], [0.11, 7.76, 23.24], [-1.37, 2.89, 24.42], [-0.77, 4.81, 24.65], [-3.05, 2.69, 24.68], [0.76, 5.91, 25.03], [-3.86, 5.2, 37.93], [1.94, 3.21, 37.93], [-1.45, 8.14, 37.93], [3.3, 4.86, 36.07], [-2.5, 6.85, 36.07], [0.89, 1.92, 36.07], [-3.86, 5.2, 34.2], [1.94, 3.21, 34.2], [-1.45, 8.14, 34.2], [3.3, 4.86, 32.33], [-2.5, 6.85, 32.33], [0.89, 1.92, 32.33], [-3.89, 5.21, 30.44], [1.91, 3.22, 30.46], [-1.45, 8.12, 30.49], [3.39, 4.8, 28.66], [-2.64, 6.78, 28.66], [0.87, 1.95, 28.52], [-3.42, 4.59, 26.3], [1.92, 3.4, 26.78], [-1.47, 8.13, 26.97], [-0.9, 2.77, 37.93], [-1.02, 5.64, 37.93], [1.51, 5.71, 37.93], [0.33, 7.29, 36.07], [0.46, 4.42, 36.07], [-2.08, 4.35, 36.07], [-0.9, 2.77, 34.2], [-1.02, 5.64, 34.2], [1.51, 5.71, 34.2], [0.33, 7.29, 32.33], [0.46, 4.42, 32.33], [-2.08, 4.35, 32.33], [-0.87, 2.76, 30.4], [-1.02, 5.64, 30.47], [1.52, 5.71, 30.43], [0.3, 7.33, 28.62], [0.44, 4.43, 28.6], [-2.07, 4.34, 28.59], [-0.75, 2.89, 26.56], [-1.03, 5.74, 26.93], [1.55, 5.78, 26.83]], "largest_force_eV_per_A": 0.071}, "run_times": ["structure search with the learned potential PET-MAD and D3 (138 atoms): 282 s on 16 vCPUs (AMD EPYC).", "r²SCAN+rVV10 potentials and edges of a bulk crystal in our DFT code (8 atoms): 6 s on 16 vCPUs (AMD EPYC).", "HSE06 band edges of a bulk crystal in our DFT code (8 atoms): 8 s on 16 vCPUs (AMD EPYC).", "r²SCAN+rVV10 relaxation of a slab in our DFT code, 3 runs (42 to 138 atoms): 108 to 1,844 s each on 16 vCPUs (AMD EPYC, Intel Xeon).", "r²SCAN+rVV10 single point of a slab in our DFT code (138 atoms): 292 s on 60 vCPUs (AMD EPYC).", "r²SCAN+rVV10 single point of a slab in our DFT code, 2 runs (42 to 96 atoms): 76 to 108 s each on 16 vCPUs (AMD EPYC)."]}